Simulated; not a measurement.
{"reaction": "InF3 + CH3OH → In(CH3O)F2 + HF", "what": "Protolysis in the gas: the CH3O of CH3OH takes the place of F on In, and that leaves with its H.", "about": "One reaction of two uncharged molecules in the gas. The first is a precursor for atomic layer or chemical vapour deposition, a fragment of one or the product of its earlier exchanges, and the other a co-reactant, etchant, by-product or radical that it may meet. Such reactions run where doses overlap, and are only analogues of those on a surface. The reaction was listed by rule, so the same pair may react faster in another way, and its molecules may never have been made. Each is taken as a monomer, though some, such as BH3 and many of Al's, dimerise. Formulas show which atoms are joined, and no multiple bonds.", "method": {"program": "PySCF 2.15.1, in Gaussian basis sets with density fitting. Elements beyond Kr have scalar-relativistic core potentials, and lighter ones no relativity.", "search": "The learned potential OrbMol-v2 searched each molecule's shapes, conformers and spins. It sought the path from random guesses with the bonds half made, and by drawing the free molecules together, and followed each saddle down on both sides. Isomers of one complex are taken to interconvert freely.", "structures": "The lowest few forms of each molecule and the lowest path's saddles were relaxed in ωB97X-D3(BJ), in def2-TZVP with def2-SVP on C and H. So were that path's intermediates, and the reactants' complex and the deepest one where the potential binds them by over 34 kJ/mol, in one whole spin. That functional also gave the harmonic vibrations (by finite differences), the dipoles, the Mayer bond orders and the Hirshfeld charges, whose free atoms are spherical, spin-restricted Hartree–Fock ones.", "energies": "Single points on those structures in def2-TZVPD, with no counterpoise correction. ωB97M-V is the main method, and each molecule has the spin that is lowest in it. Open shells are unrestricted, and so is a singlet saddle, pair's complex or molecule with a partly filled d shell, where ωB97X-D3(BJ) finds that lower. Those states were tested for stability only in that functional, from which the others start. The d⁰ molecules of Cr, Ru and Os were tested too, unless a doubt says otherwise, but are taken as open shells only where all four functionals prefer that by 8 kJ/mol or more, since exact exchange favours it. Other singlet molecules are restricted and untested. r²SCAN has no exact exchange, and usually puts barriers too low. Spin–orbit coupling is left out, but for the levels of free O, OH and halogen atoms, which are from separate first-order PBE0 runs in our DFT code.", "CCSD(T)": "On restricted Hartree–Fock orbitals with a frozen core, in def2-TZVPP, plus MP2's change on going to def2-QZVPP. It isn't extrapolated to a complete basis. Transition metals' outer s and p shells, and the d shells of Ga to Br and In to I, are correlated in these valence bases with no counterpoise correction, which overbinds their saddles and complexes (by up to 26 kJ/mol, or 39%, in a few tests in MP2).", "thermal_terms": "Ideal gases at 1 bar, of rigid rotors with unscaled harmonic vibrations, each in one conformer. The entropy of modes under about 100 cm⁻¹ is damped by Grimme's formula. All the methods share these terms.", "rates": "Transition-state theory from the free reactants over each saddle, with Eckart's tunnelling. That is in series with their meeting, as hard spheres 5 Å across, and with the products' parting, by detailed balance with such a meeting (or for a single product, with its falling apart at kT/h). They're forward rates, in the limit of high pressure, with any complex in a steady state. An error of 10 kJ/mol changes one eightfold at 300 °C. The shared entropies' error can be tenfold too, and isn't in the spread."}, "known_errors": ["Against measurements on small molecules, ωB97M-V missed three of our five marks. Its reaction enthalpies are off by 7 kJ/mol on average (8%) in 27 cases with no transition metal, which passed, and by 20 (24%) in 14 with one, which missed. Its 16 rates of abstraction are off threefold on average, which passed. Its 12 other rates are off twentyfold, and their changes between like cases by 106%, which missed. The worst are its only two of transition metals: Ti(NMe2)4 with NH3 is ten million times too slow, for no known reason, and Fe(CO)4 with H2, which changes spin, 20,000 times too fast. Its 20 activation energies are off by 7 kJ/mol (42%), which missed. In that order CCSD(T), which lacks that Ti case, is off by 6%, 16%, elevenfold, eightfold and 21%. Four more cases have no calculated rate. Nearly all the rates are of silanes and germanes, and none is of Mo, W, Ru, Rh or Ir, nor of an exchange between centres, a silylation, an addition to an oxo or a transfer of O.", "In 47 random cases with a rate, most of them small, a separate search from other random starts gave one over ten times higher in 1 (2%), by 300,000 times, and over ten times lower in 2.", "DFT refines only the potential's lowest saddle for a stage, unless that fails. "], "molecules": {"InF3": {"spin": "singlet", "reacting_bonds": ["In–F 1.92 Å, order 0.91"], "charges_e": ["In +0.99"], "dipole_D": 0.01, "symmetry_number": 6}, "CH3OH": {"spin": "singlet", "reacting_bonds": ["H–O 0.96 Å, order 0.98"], "dipole_D": 1.78, "symmetry_number": 1}, "In(CH3O)F2": {"spin": "singlet", "reacting_bonds": ["In–O 1.95 Å, order 1.02"], "charges_e": ["In +0.92"], "dipole_D": 2.43, "symmetry_number": 1}, "HF": {"spin": "singlet", "reacting_bonds": ["H–F 0.93 Å, order 0.97"], "dipole_D": 1.9, "symmetry_number": 1}}, "reaction_enthalpy_at_298_K_kJ_mol": {"ωB97M-V": 24.8, "PW6B95-D3(BJ)": 23.7, "PBE0-D3(BJ)": 22.3, "r²SCAN-D4": 23.9, "CCSD(T)": 16.6, "range": "8.2 kJ/mol, 37% of their mean size", "signs": "agree"}, "of_which_zero_point_kJ_mol": -6.3, "reaction_entropy_at_298_K_J_mol_K": -5.2, "ωB97M-V_reaction_free_energy_at_1_bar_kJ_mol": {"100 °C": 27.3, "200 °C": 28.4, "300 °C": 29.6, "400 °C": 30.7}, "paths": [{"whole_spin": "singlet", "tries": 64, "path": "The lowest found. A lower one may exist.", "stages": [{"no_barrier": "On the potential the free products can fall together into the reactants' complex with no barrier. ωB97X-D3(BJ) single points at 20 places on that approach, from +1 to -151 kJ/mol over those molecules in their lowest spins, show none over 4 kJ/mol, though one between two of them wouldn't show, and that functional and basis tend to bind more than ωB97M-V does."}], "lowest_complexes_found": [{"what": "the reactants' complex", "enthalpy_over_the_free_reactants_at_298_K_kJ_mol": {"ωB97M-V": -108.3, "PW6B95-D3(BJ)": -102.1, "PBE0-D3(BJ)": -102.6, "r²SCAN-D4": -108.4, "range": "6.3 kJ/mol, 6% of their mean size", "signs": "agree"}, "entropy_at_298_K_J_mol_K": -132.8, "parting": ["In–F 1.95 Å, order 0.82", "H–O 0.97 Å, order 0.94"], "forming": ["In–O 2.23 Å, order 0.34", "H–F 2.60 Å, order 0.00"], "charge_on_the_first_reactants_atoms_e": -0.27}]}], "rates": {"no_saddle": "The methods enter only by the reaction's free energy, so their agreement says nothing of the rate's error.", "°C": [100, 200, 300, 400], "log10_rate_constant_cm3_per_molecule_and_s": {"ωB97M-V": [-13.1, -12.4, -11.9, -11.5], "PW6B95-D3(BJ)": [-13.0, -12.3, -11.8, -11.5], "PBE0-D3(BJ)": [-12.8, -12.1, -11.7, -11.3], "r²SCAN-D4": [-13.0, -12.3, -11.8, -11.5], "CCSD(T)": [-12.0, -11.5, -11.1, -10.9], "range": [1.1, 0.9, 0.8, 0.6]}, "ωB97M-V_log10_chance_per_collision": [-3.7, -3.1, -2.6, -2.3], "ωB97M-V_limited_at_300_°C_by": "the products' parting, so this is only a ceiling, and the need to line up can make the real rate far lower"}, "run_times": ["search over shapes, conformers and spins, with the learned potential OrbMol-v2, 4 runs (2 to 8 atoms): 12 to 21 s each on 4 vCPUs (AMD EPYC).", "ωB97X-D3(BJ) relaxations and vibrations, and single points in four functionals, in PySCF, 3 runs (2 to 6 atoms): 10 to 51 s each on 4 vCPUs (AMD EPYC).", "ωB97X-D3(BJ) relaxations and vibrations, and single points in four functionals, in PySCF (8 atoms): 164 s on 8 vCPUs (AMD EPYC).", "search for a reaction's path, with the learned potential OrbMol-v2 (10 atoms): 213 s on 16 vCPUs (AMD EPYC).", "ωB97X-D3(BJ) single points along a path, in PySCF (10 atoms): 79 s on 8 vCPUs (AMD EPYC).", "ωB97X-D3(BJ) relaxation of a complex, its vibrations, and single points in four functionals, in PySCF (10 atoms): 176 s on 8 vCPUs (AMD EPYC).", "CCSD(T) in a triple-zeta basis, and MP2 in that and a quadruple-zeta one, in PySCF, 3 runs (2 to 6 atoms): 4 to 72 s each on 4 vCPUs (AMD EPYC).", "CCSD(T) in a triple-zeta basis, and MP2 in that and a quadruple-zeta one, in PySCF (8 atoms): 283 s on 8 vCPUs (AMD EPYC)."]}